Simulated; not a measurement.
{"property": "local vibrational modes of a defect", "host": "wurtzite AlN", "formula": "AlN", "defect": "B on a site of Al paired with Hf on a site of Al", "symbol": "B_Al–Hf_Al", "charge": "+1", "space_group_of_the_host": "P6_3mc", "series": ["Local modes of B on a site of Al paired with another defect, in wurtzite AlN", "Local modes of B_Al–Hf_Al in wurtzite AlN, by charge", "Local modes of B_Al–Hf_Al(+1) across hosts"], "method": "Every value is calculated by DFT, and not measured, in the plane-wave PAW program VASP 6.6.1, and is in the meta-GGA r²SCAN unless it's under another method's name. The cell has 72 sites, on the lattice of r²SCAN in our DFT code, with one mean-value k-point, a cutoff of 500 eV and the PAW files Al, B_GW, Hf_sv_GW and N_GW_new. Its charge has a uniform background, and its forces no correction for that. Each run began with a rough one in PBEsol, from neutral atoms, whose mismatch in charge can set off a BRMIX warning there. The form and spin that it starts from were the lowest at this charge in HSE06, in a search of many sites, shapes and spins in our DFT code, on an earlier build, in which this charge is stable for some Fermi levels. That leaves out states whose carrier spreads into the host's bands. Such a search misses a lower form in about 4% of cases. r²SCAN relaxed that start, and moved the light atom (B#1) by ±0.02 Å along three axes. The other force constants began as the perfect supercell's in r²SCAN, with guessed springs for new bonds. Those that a local mode needs were then calculated, by further moves along it, until at least 95% of it lay along calculated moves. That analysis is by our own code. To compare methods, the screened hybrid HSE06 and the GGAs PBEsol and RPBE were each set to relax the defect in that cell, and to move it there along the highest of those modes, up to three (only the highest of a degenerate set), allowing for a small change in their shape. All keep that one lattice. Each method's own would change its values. There is no dispersion term, spin–orbit coupling, temperature or zero-point expansion of the lattice.", "lab_check": "For modes of heavier atoms, r²SCAN passed a check against 45 measured lines in semiconductors, with none in an oxide. It found no mode for one. Its harmonic values of the rest were 2.0% off on average and 9% at worst, and its changes between defects in one host were 8% off, with the right sign in 269 of the 270 that were over 3%. HSE06 was about 2% off, and PBEsol and RPBE 3 to 4% too low. Over both H and heavier atoms, 45 isotope shifts were 4.6% off. Most of the measured lines were read in abstracts, reviews and tables, and no mode in a gap of the host's bands was among them.", "known_error": "In 95 defects in oxides, nitrides and other crystals with wide gaps, a cell of about twice this size changed local modes by 0.5% on average and 2.6% at most, but for one that relaxed otherwise. A 2×2×2 k-mesh changed those of about 120 defects by 0.2% on average and 3% at most. Harder PAW files at 950 eV changed 115 defects' modes by 0.5% on average and 7% at most. Moving every atom changed three defects' by at most 0.2%. A mode near a band's edge can count as local in one cell and not in another, and one can be missed if it's weakly localised, above all in a gap, or if it lies mostly on a displaced neighbour. Under 1,000 cm⁻¹ HSE06's values, which come from its forces, are now and then rough. ", "definitions": "A local mode here lies outside the perfect crystal's phonon bands (over 1% above their top, or in a gap and 2.5% clear of them), and has at least 30% of its kinetic energy on the light atoms and their neighbours. The defect's other atoms may have modes of their own, which are given apart, and only where they were calculated and lie over 2% above the bands. The point group is that of the atoms within about 3 Å of the defect, to 0.05 Å. Modes that it makes degenerate are given as one, at their mean, since the cell's shape and its k-points can split them, and can lower the point group too. Wavenumbers are harmonic unless they're called anharmonic, and are for each element's commonest isotope. Whether a mode shows in infrared absorption or Raman scattering isn't calculated. A light atom's force constants and own wavenumbers are with every other atom held, along its three principal axes, and aren't lines of a spectrum. Its quartiles are those of the wavenumbers among which its kinetic energy along that axis is shared once all atoms move. Inside the host's bands these are rough, since they rest mostly on the perfect crystal's force constants, and are no sharp lines. A small v is a vacancy.", "notes": ["PBEsol has no value for a mode that may mix strongly with others in that method, or that it found unstable."], "structure_in_r²SCAN": {"shape": "One B lies on a 4-fold site of Al, with 4 N at 1.64 to 1.70 Å. One Hf lies on a 4-fold site of Al, with 5 N at 2.01 to 2.89 Å. Those two atoms are 3.12 Å apart.", "point_group": "C1", "atoms_Å": {"B#1": "0.000 0.000 0.000", "N#2": "1.338 -0.774 -0.547", "N#3": "-0.066 0.012 1.664", "N#4": "-1.321 -0.853 -0.599", "N#5": "-0.075 1.608 -0.552", "Hf#6": "-3.115 0.023 -0.116"}, "largest_force_left_eV/Å": 0.009}, "electrons_in_r²SCAN": {"net_spin_μB": 0, "least_gap_within_one_spin_at_the_k_point_eV": 5.06, "energies_of_other_net_spins_above_it_unrelaxed_eV": {"2 μB": 5.08}}, "top_of_the_host's_phonon_bands_in_r²SCAN": "898 cm⁻¹, from the force constants of a perfect cell of 160 sites. Those lack the long-range field of the longest longitudinal optical waves, which may lie higher, or in a gap. Without that field a gap among the optical bands can also close, and a mode in it then isn't listed.", "local_modes": [{"r²SCAN_wavenumber_cm⁻¹": 604, "degeneracy": 1, "lies": "in the gap between the host's phonon bands, from 577 to 623 cm⁻¹", "motion": "It mainly stretches N#2–B#1.", "shares_of_its_kinetic_energy": {"B#1": 0.17, "N#3": 0.15, "N#2": 0.15, "N#4": 0.04, "N#5": 0.03}, "moves_for_a_longest_of_1": {"B#1": "-0.64 0.37 0.67", "N#2": "0.51 -0.62 0.16", "N#3": "-0.46 0.06 -0.68", "N#4": "-0.02 0.42 -0.09", "N#5": "0.00 0.00 0.35"}, "changes_of_bonds_with_those_moves": {"B#1–N#2": 1.57, "B#1–N#3": -1.36, "B#1–N#4": -0.25, "B#1–N#5": -0.27}, "isotopes_in_r²SCAN": [{"change": "¹⁰B in place of ¹¹B at B#1", "no_value": "It then mixes with other modes, or no longer counts as local."}], "by_method_cm⁻¹": {"r²SCAN": 604, "HSE06": 615, "RPBE": 620}, "methods'_range_as_%_of_their_mean": 2.6}, {"r²SCAN_wavenumber_cm⁻¹": 595, "degeneracy": 1, "lies": "in the gap between the host's phonon bands, from 577 to 623 cm⁻¹", "motion": "It's mostly a motion of other atoms, with under a tenth of its kinetic energy on B#1.", "shares_of_its_kinetic_energy": {"N#4": 0.3, "N#2": 0.12, "N#3": 0.11, "N#5": 0.09}, "moves_for_a_longest_of_1": {"B#1": "-0.13 0.15 0.08", "N#2": "0.15 0.04 -0.61", "N#3": "0.40 0.27 -0.36", "N#4": "-0.13 -0.29 0.95", "N#5": "-0.43 -0.12 -0.29"}, "changes_of_bonds_with_those_moves": {"B#1–N#2": 0.51, "B#1–N#3": -0.46, "B#1–N#5": -0.11}, "isotopes_in_r²SCAN": [{"change": "¹⁵N in place of ¹⁴N at N#4", "no_value": "It then mixes with other modes, or no longer counts as local."}], "by_method_cm⁻¹": {"r²SCAN": 595, "HSE06": 591, "PBEsol": 583, "RPBE": 589}, "methods'_range_as_%_of_their_mean": 2.1}], "light_atoms_in_r²SCAN": [{"atom": "B#1", "neighbours_Å": {"N#2": 1.64, "N#3": 1.666, "N#4": 1.683, "N#5": 1.701}, "principal_axes": [{"axis": "-0.89 0.25 0.39", "force_constant_eV/Å²": 17.1, "own_wavenumber_cm⁻¹": 650, "quartiles_cm⁻¹": [550, 600, 750]}, {"axis": "0.37 -0.14 0.92", "force_constant_eV/Å²": 15.3, "own_wavenumber_cm⁻¹": 615, "quartiles_cm⁻¹": [520, 560, 730]}, {"axis": "0.28 0.96 0.03", "force_constant_eV/Å²": 13.5, "own_wavenumber_cm⁻¹": 577, "quartiles_cm⁻¹": [470, 520, 700]}]}], "bonds_by_method_Å": {"mean from B#1 to N#2, N#3, N#4 and N#5": {"r²SCAN": 1.672, "HSE06": 1.664, "PBEsol": 1.657, "RPBE": 1.661}}, "host_crystal": {"primitive_cell_Å": ["3.1071 0.0000 0.0000", "-1.5536 2.6908 0.0000", "0.0000 0.0000 4.9789"], "supercell_matrices": {"72 sites": [[-3, -1, -1], [3, 1, -1], [0, -3, 1]]}}, "run_times": ["r²SCAN relaxation, force constants and local modes, in VASP, in the small cell (72 atoms): 2,453 s on 16 vCPUs (Intel Xeon).", "HSE06 relaxation and displacements, in VASP, in the small cell (72 atoms): 2,885 s on 16 vCPUs (AMD EPYC).", "PBEsol relaxation and displacements, in VASP, in the small cell (72 atoms): 325 s on 16 vCPUs (Intel Xeon).", "RPBE relaxation and displacements, in VASP, in the small cell (72 atoms): 305 s on 16 vCPUs (Intel Xeon).", "r²SCAN single point at another spin, in VASP, in the small cell (72 atoms): 138 s on 16 vCPUs (AMD EPYC)."]}